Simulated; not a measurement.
{"formula": "MnTa2S5", "space_group": "Cmcm", "property": "lattice thermal conductivity", "of": {"temperature_K": 300}, "method": {"name": "harmonic phonons by finite displacements in r²SCAN+rVV10", "program": "Our DFT code for the forces and phonopy 4.13 for the interpolation, with our own scripts for the force constants and sums", "known_error": "In our tests of r²SCAN, 11 of 136 crystals with a measured structure had an imaginary mode, and in 7 crystals whose lowest mode was at 20i to 73i cm⁻¹, VASP's lay within 9 cm⁻¹ of it."}, "notes": ["Its magnetic state has less symmetry than its space group, as has any distortion that comes with it, which can split modes, and where it makes two kinds of one named point, the softer is listed.", "The electrons are smeared by 0.15 eV, which weakens any anomaly that comes from the Fermi surface.", "The k-points can move a metal's low modes far: in our tests a denser mesh raised one by half in one metal, and made a large imaginary one real in another.", "Wavevectors q are in the reciprocal axes of the conventional cell. After ≡ comes the shortest equivalent one.", "The values leave out spin–orbit coupling.", "The remaining notes are on the crystal's structure and ground state.", "r²SCAN+rVV10 can give a metal moments that are too large, or that the real one lacks, and can choose the wrong order."], "caution": "The crystal's structure or ground state is in some doubt; see the notes after the results.", "structure": {"cell": {"a": 3.416, "b": 12.658, "c": 15.209}, "sites": [["Mn", "4c", 0, 0.1616, 0.25], ["Ta", "8f", 0, 0.2883, 0.6016], ["S", "4c", 0, 0.7854, 0.25], ["S", "8f", 0, 0.0738, 0.12], ["S", "8f", 0, 0.3437, 0.0578]], "relaxed_in": "r²SCAN+rVV10", "starting_structure": "a guess, made by putting other elements into another crystal's structure, and relaxing or resizing it with learned potentials"}, "values": {"conductivity_W_per_m_K": null}, "ground_state": {"method": "r²SCAN+rVV10", "program": "our DFT code", "energy_above_hull_meV_per_atom": 132, "magnetic_order": "antiferromagnetic"}, "notes_on_the_results": {"notes": ["No conductivity was calculated, since the Boltzmann equation needs every phonon to be real.", "There are imaginary modes at 1 of the 8 wavevectors that were calculated. The lowest calculated mode is 14i cm⁻¹ at the zone-boundary point q = (1, 0, 0) ≡ (0, 1, 0). It has 61% of its kinetic energy on Ta and 29% on S, and moves the atoms mostly along c. So in r²SCAN the crystal would distort at 0 K, but that functional can invent such a mode in a magnetic metal. In our test it gave a stable ferromagnet (hcp Co) a mode of about 250i cm⁻¹ in two codes, where PBEsol has a real one at 266 cm⁻¹.", "The remaining notes are on the crystal's structure and ground state.", "Against the structure on which the magnetic orders were first compared, the lowest one's relaxation shifts atoms by up to 0.11 Å.", "The ground state's bands, in r²SCAN+rVV10, touch or overlap only slightly, and that functional can close a real gap."]}, "run_times": {"this_property": ["Our DFT code, r²SCAN+rVV10 single point, 140 runs (spin-polarised): from 30 s (32 atoms, 72 k-points) to 5.9 min (64 atoms, 72 k-points) on 16 vCPUs, summing to 5.0 h.", "phonopy, phonon spectrum and thermal properties from given force constants (16 atoms): 2 s on 4 vCPUs (AMD EPYC).", "phonopy, phonon density of states from given force constants (16 atoms): 2 s on 4 vCPUs (AMD EPYC).", "Together these used 80 vCPU-hours."]}}